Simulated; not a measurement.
{"material": "P-43m Cu₃TaSe₄(110) on I-42d ZnGeAs₂(110)", "family": "junctions of semiconductors and insulators", "design": {"substrate": "ZnGeAs2", "film": "Cu3TaSe4", "fit": 1}, "method": "One abrupt interface between two stoichiometric slabs in vacuum, at 0 K, with the film strained to the substrate. Indices are on the axes of each space group's standard setting. Each crystal was relaxed beforehand in r²SCAN+rVV10 in VASP. The learned potential PET-MAD ranked its faces and endings, and with D3 chose the arrangement, and but for magnetic metals and some other magnets set the film's thinning and inner displacements and each slab's far face, which DFT holds as they are. r²SCAN+rVV10 in our DFT code (PAW, 480 eV, dipole correction) relaxed up to 6 Å on each side of the interface, and the same atoms of each slab alone, for up to three pairs of endings. The values are those of the pair with the highest work of separation less the cost of its two cuts, which is the potential's less what the bare slabs gain in DFT. That pair's bare film is then compared, by its shape, with a table, made once beforehand, of the substrates that this library's calculations relaxed for the same cut of its face. Here the most like of them lies clearly above the lowest in a cell that tiles this one, of those with no more paired anions. So the film is also started from that lowest slab, strained to fit, and relaxed and run in the same way as the search's. It ends 0.12 J/m² lower, so the work of separation, the film's bare levels and the dipole are that film's. The field that carries the film's band edges to the interface in the joined cell is still fitted with the search's own film. Band edges are those of the unstrained bulk crystals in HSE06, plus any spin–orbit shift, lined up by the atoms' potentials in each slab's middle, and followed to the interface along any field there. The spin–orbit shifts of ZnGeAs₂ and Cu₃TaSe₄ are from r²SCAN in VASP.", "check_against_measurements": {"summary": "The valence offsets were compared with published measurements on 103 pairs, whatever face was measured, and the conduction offsets on 40, many of them derived from measured gaps. They were 0.91 and 0.93 eV off (root mean square). Half of the valence offsets were within 0.38 eV, but 19 missed by over 1 eV, and the worst by 3.9 eV. Sorted afterwards, those with a face that is said to be made neutral by a partly filled plane, or with a warning of a field, did no better than predicting no change, and those with a gap of over 6 eV were about 1.2 eV off. The work and the dipole are unchecked. About a fifth of the library was added after this comparison: most of its magnets, ordered alloys and semimetals, every crystal of over 24 atoms, and those with Pr, Nd or a noble gas.", "properties": {"valence offset": {"bar": "missed, with a mean error in a change of 0.92 eV, against a bar of 0.35 and 1.76 for predicting no change", "least_change_taken_as_resolved": "0.95 eV"}, "conduction offset": {"bar": "missed, with a mean error in a change of 0.70 eV, against a bar of 0.35 and 1.42 for predicting no change", "least_change_taken_as_resolved": "0.95 eV"}}}, "known_limit": "Our DFT code often warns that a k-mesh, which is shifted off Γ, lacks the crystal's symmetry. For 107 bulk crystals with that warning, the HSE06 gaps were within 0.1 eV of VASP's. Its effect on the slabs is untested.", "warnings": ["Nothing tests how far the two crystals would react in time, or whether this interface could be grown. Other faces, endings or oxygen contents can give very different values."], "caution": "Some of these results are doubtful; see the notes after them.", "substrate": {"formula": "ZnGeAs2", "space_group": "I-42d", "lattice_lengths_A": [5.655, 5.655, 11.166], "face": "(110)", "cells_in_the_ending": 1, "outer_planes_before_relaxing": "ZnGeAs₂, ZnGeAs₂ at 2.0 Å", "on_the_relaxed_bare_face": "each element's outermost atom lies at a depth of 0.0 Å for As, 0.8 Å for Zn and 0.8 Å for Ge", "hse06_gap_eV": 1.02, "r2scan_rvv10_gap_without_spin_orbit_coupling_eV": 0.65, "spin_orbit_coupling_included": true, "bare_ionisation_energy_eV": 5.14, "bare_electron_affinity_eV": 4.12}, "film": {"formula": "Cu3TaSe4", "space_group": "P-43m", "lattice_lengths_A": [5.619, 5.619, 5.619], "face": "(110)", "cells_in_the_ending": 1, "outer_planes_before_relaxing": "CuSe, CuTaSe₂ at 2.0 Å (the cut goes through a plane of Cu₂Se₂, and leaves it partly filled, with CuSe)", "on_the_relaxed_bare_face": "each element's outermost atom lies at a depth of 0.0 Å for Se, 1.9 Å for Ta and 1.9 Å for Cu", "note": "The lattice lengths are the unstrained crystal's, and the bare levels the strained film's.", "hse06_gap_eV": 2.39, "r2scan_rvv10_gap_without_spin_orbit_coupling_eV": 1.74, "spin_orbit_coupling_included": true, "bare_ionisation_energy_eV": 7.17, "bare_electron_affinity_eV": 4.77}, "fit": "2 cells of Cu₃TaSe₄(110) on 2 of ZnGeAs₂(110), with [1-10] along [1-10], in 89.3 Å² and 176 atoms; the film is strained by +0.6% and −0.7% in the plane and +0.1% along its normal", "values": {"valence_offset_eV": -0.43, "conduction_offset_eV": 0.95, "work_of_separation_J_per_m2": 0.63, "shortest_distance_across_A": 2.28, "interface_dipole_eV": 1.6, "alignment": "straddling (type I), with the lower conduction edge in ZnGeAs₂ and the higher valence edge in ZnGeAs₂"}, "standard_errors": {}, "definitions": {"valence_offset_eV": "The film's valence edge less the substrate's.", "conduction_offset_eV": "The film's conduction edge less the substrate's.", "work_of_separation_J_per_m2": "The energy to part the interface into two relaxed slabs, with the film still strained.", "shortest_distance_across_A": "The shortest distance between an atom of the substrate and one of the film.", "interface_dipole_eV": "How far joining raises the film's levels against the substrate's, from where a common vacuum level puts them."}, "search": ["the learned potential PET-MAD, with D3's dispersion, relaxed 32 placings, and has a work of separation of 0.76 J/m² for this one, against its own bare slabs", "ZnGeAs₂ ends, before relaxing and in one cell of its face, in ZnGeAs₂, ZnGeAs₂ at 2.0 Å", "Cu₃TaSe₄ ends, before relaxing and in one cell of its face, in CuSe, CuTaSe₂ at 2.0 Å (the cut goes through a plane of Cu₂Se₂, and leaves it partly filled, with CuSe)"], "other_endings": [], "bonding": "shortest distance across 2.28 Å (Cu–As, the film's atom first); contacts within 1.17 times their covalent radii and 0.7 Å of both atoms' shortest: Cu–As 2.2 per nm² at 2.28–2.31 Å, Se–Ge 1.1 per nm² at 2.64 Å, Se–Zn 1.1 per nm² at 2.65 Å", "structure": {"cell_A": [[4.657, 6.502, 0.0], [-9.078, 6.502, 0.0], [0.0, 0.0, 57.6]], "symbols": "As Zn Ge As As Zn Ge As As Zn Ge As As Zn Ge As As Zn Ge As As Zn Ge As As Zn Ge As As Zn Ge As As Zn Ge As As Zn Ge As As Zn Ge As As Zn Ge As As Zn Ge As As Zn Ge As As Zn Ge As As Zn Ge As As Zn Ge As As Zn Ge As As Zn Ge As As Zn Ge As As Zn Ge As As Zn Ge As As Zn Ge As As Zn Ge As Se Cu Cu Ta Se Se Se Cu Cu Se Cu Ta Se Se Se Cu Cu Se Cu Ta Se Se Se Cu Cu Se Cu Ta Se Se Se Cu Cu Se Cu Ta Se Se Cu Se Se Cu Cu Ta Se Se Se Cu Cu Se Cu Ta Se Se Se Cu Cu Se Cu Ta Se Se Se Cu Cu Se Cu Ta Se Se Se Cu Cu Se Cu Ta Se Se Cu Se", "substrate_atoms": 96, "positions_from_the_learned_potential_A": [[1.35, 3.98, 6.66], [-0.75, 3.07, 7.43], [-5.36, 6.15, 7.45], [-3.23, 7.16, 6.89], [-6.75, 7.35, 9.0], [2.26, 3.31, 8.88], [-9.04, 6.49, 8.99], [-4.47, 10.55, 9.03], [-3.32, 7.3, 11.01], [-5.63, 6.5, 11.03], [-1.12, 3.24, 11.02], [1.19, 4.05, 10.99], [-4.45, 10.56, 13.01], [-9.08, 6.5, 13.01], [-6.75, 9.75, 13.01], [-6.78, 7.32, 13.01], [1.2, 4.07, 15.01], [-1.11, 3.25, 15.01], [-5.64, 6.5, 15.01], [-3.35, 7.31, 15.01], [-6.78, 7.31, 17.01], [2.33, 3.25, 17.01], [-9.08, 6.5, 17.01], [-4.45, 10.57, 17.01], [-3.34, 7.32, 19.01], [1.22, 6.5, 19.01], [-1.11, 3.25, 19.01], [1.19, 4.06, 19.01], [-4.45, 10.56, 21.01], [0.0, 0.0, 21.01], [2.33, 3.25, 21.01], [-6.78, 7.32, 21.01], [1.2, 4.07, 23.01], [-1.11, 3.25, 23.01], [-5.64, 6.5, 23.01], [-3.35, 7.31, 23.01], [-6.79, 7.32, 25.0], [-6.73, 9.76, 24.99], [4.64, 6.5, 25.01], [-4.43, 10.57, 25.0], [-3.36, 7.32, 26.96], [1.12, 6.61, 27.16], [-1.06, 3.22, 27.01], [1.21, 4.13, 26.99], [-4.3, 10.4, 29.16], [-4.26, 12.85, 28.82], [-6.48, 9.57, 28.62], [-6.69, 7.3, 29.08], [-5.52, 3.98, 6.66], [-2.96, 9.57, 7.43], [1.51, 6.15, 7.45], [3.64, 7.16, 6.89], [0.11, 7.35, 9.0], [-4.6, 3.31, 8.88], [-2.17, 6.49, 8.99], [-2.26, 4.05, 9.03], [3.54, 7.3, 11.01], [1.24, 6.5, 11.03], [-3.33, 9.74, 11.02], [-1.02, 10.55, 10.99], [-2.24, 4.06, 13.01], [-2.21, 6.5, 13.01], [-4.54, 3.25, 13.01], [0.09, 7.32, 13.01], [-5.67, 4.07, 15.01], [-3.32, 9.75, 15.01], [1.22, 6.5, 15.01], [3.52, 7.31, 15.01], [0.09, 7.31, 17.01], [-4.54, 3.25, 17.01], [-2.21, 6.5, 17.01], [-2.24, 4.07, 17.01], [-1.13, 0.81, 19.01], [-5.64, 6.5, 19.01], [-3.32, 9.75, 19.01], [-1.02, 10.56, 19.01], [-2.24, 4.06, 21.01], [-2.21, 6.5, 21.01], [-4.54, 3.25, 21.01], [0.09, 7.32, 21.01], [-5.67, 4.07, 23.01], [-3.32, 9.75, 23.01], [1.22, 6.5, 23.01], [3.52, 7.31, 23.01], [0.09, 7.31, 25.02], [-4.53, 3.25, 25.0], [-2.2, 6.49, 24.99], [-2.22, 4.05, 25.01], [3.49, 7.29, 27.01], [-5.66, 6.52, 27.01], [-3.3, 9.77, 27.03], [-5.66, 4.08, 27.01], [-2.17, 4.04, 29.01], [-1.84, 6.47, 28.61], [0.24, 9.5, 28.8], [0.27, 7.21, 29.37], [-5.35, 3.98, 50.94], [-5.23, 6.23, 50.44], [-4.26, 12.81, 48.93], [-2.01, 11.16, 48.96], [-6.62, 7.16, 48.83], [-4.29, 10.38, 48.99], [-3.19, 7.1, 46.95], [-3.23, 9.55, 46.97], [-5.47, 6.23, 46.9], [-0.9, 10.32, 46.95], [-6.61, 9.54, 44.96], [-4.34, 7.92, 44.95], [-4.31, 10.36, 44.95], [-6.64, 7.1, 44.96], [-0.87, 10.35, 42.98], [-5.5, 6.29, 42.97], [-3.17, 9.54, 42.97], [-3.2, 7.1, 42.95], [-4.28, 12.79, 40.98], [-2.01, 11.17, 40.98], [-6.64, 7.11, 40.98], [-4.31, 10.35, 40.98], [-3.19, 7.1, 39.0], [-3.17, 9.54, 38.99], [-5.5, 6.29, 38.99], [-0.87, 10.35, 38.97], [-6.61, 9.54, 37.0], [-4.34, 7.92, 37.0], [-4.31, 10.36, 37.0], [-6.64, 7.1, 37.0], [-0.85, 10.34, 35.01], [-5.49, 6.25, 35.06], [-3.17, 9.55, 35.0], [-3.2, 7.09, 35.0], [-4.29, 12.68, 33.06], [-1.95, 11.15, 32.99], [-6.7, 7.1, 33.14], [-4.18, 10.27, 32.93], [-5.88, 6.43, 31.04], [-5.17, 4.17, 31.02], [-0.82, 0.73, 50.94], [-0.69, 2.98, 50.44], [0.28, 9.56, 48.93], [2.53, 7.91, 48.96], [-2.08, 3.91, 48.83], [0.25, 7.13, 48.99], [1.35, 3.85, 46.95], [1.31, 6.3, 46.97], [-0.93, 2.98, 46.9], [3.63, 7.07, 46.95], [-2.07, 6.29, 44.96], [0.2, 4.66, 44.95], [0.23, 7.11, 44.95], [-2.1, 3.85, 44.96], [3.67, 7.1, 42.98], [-0.96, 3.04, 42.97], [1.37, 6.29, 42.97], [1.34, 3.85, 42.95], [0.26, 9.54, 40.98], [2.53, 7.92, 40.98], [-2.1, 3.86, 40.98], [0.22, 7.1, 40.98], [1.34, 3.85, 39.0], [1.37, 6.29, 38.99], [-0.96, 3.04, 38.99], [3.67, 7.1, 38.97], [-2.07, 6.29, 37.0], [0.2, 4.66, 37.0], [0.23, 7.11, 37.0], [-2.1, 3.85, 37.0], [3.68, 7.03, 35.05], [-0.92, 2.96, 35.05], [1.35, 6.3, 35.03], [1.35, 3.85, 35.01], [-4.28, 3.09, 33.06], [2.55, 7.84, 33.03], [-1.96, 3.79, 33.0], [0.24, 7.17, 33.07], [-1.48, 2.8, 30.86], [3.61, 6.95, 31.04]], "relaxed_positions_A": [[1.35, 3.98, 6.66], [-0.75, 3.07, 7.43], [-5.36, 6.15, 7.45], [-3.23, 7.16, 6.89], [-6.75, 7.35, 9.0], [2.26, 3.31, 8.88], [-9.04, 6.49, 8.99], [-4.47, 10.55, 9.03], [-3.32, 7.3, 11.01], [-5.63, 6.5, 11.03], [-1.12, 3.24, 11.02], [1.19, 4.05, 10.99], [-4.45, 10.56, 13.01], [-9.08, 6.5, 13.01], [-6.75, 9.75, 13.01], [-6.78, 7.32, 13.01], [1.2, 4.07, 15.01], [-1.11, 3.25, 15.01], [-5.64, 6.5, 15.01], [-3.35, 7.31, 15.01], [-6.78, 7.31, 17.01], [2.33, 3.25, 17.01], [-9.08, 6.5, 17.01], [-4.45, 10.57, 17.01], [-3.34, 7.32, 19.01], [1.22, 6.5, 19.01], [-1.11, 3.25, 19.01], [1.19, 4.06, 19.01], [-4.45, 10.56, 21.01], [0.0, 0.0, 21.01], [2.33, 3.25, 21.01], [-6.78, 7.32, 21.01], [1.2, 4.07, 23.01], [-1.11, 3.25, 23.01], [-5.64, 6.5, 23.01], [-3.35, 7.31, 23.01], [-6.79, 7.32, 25.01], [-6.72, 9.76, 24.99], [4.64, 6.5, 25.01], [-4.42, 10.57, 25.01], [-3.36, 7.32, 26.97], [1.12, 6.61, 27.15], [-1.06, 3.21, 27.02], [1.21, 4.14, 27.0], [-4.29, 10.38, 29.17], [-4.25, 12.81, 28.79], [-6.47, 9.55, 28.6], [-6.71, 7.29, 29.13], [-5.52, 3.98, 6.66], [-2.96, 9.57, 7.43], [1.51, 6.15, 7.45], [3.64, 7.16, 6.89], [0.11, 7.35, 9.0], [-4.6, 3.31, 8.88], [-2.17, 6.49, 8.99], [-2.26, 4.05, 9.03], [3.54, 7.3, 11.01], [1.24, 6.5, 11.03], [-3.33, 9.74, 11.02], [-1.02, 10.55, 10.99], [-2.24, 4.06, 13.01], [-2.21, 6.5, 13.01], [-4.54, 3.25, 13.01], [0.09, 7.32, 13.01], [-5.67, 4.07, 15.01], [-3.32, 9.75, 15.01], [1.22, 6.5, 15.01], [3.52, 7.31, 15.01], [0.09, 7.31, 17.01], [-4.54, 3.25, 17.01], [-2.21, 6.5, 17.01], [-2.24, 4.07, 17.01], [-1.13, 0.81, 19.01], [-5.64, 6.5, 19.01], [-3.32, 9.75, 19.01], [-1.02, 10.56, 19.01], [-2.24, 4.06, 21.01], [-2.21, 6.5, 21.01], [-4.54, 3.25, 21.01], [0.09, 7.32, 21.01], [-5.67, 4.07, 23.01], [-3.32, 9.75, 23.01], [1.22, 6.5, 23.01], [3.52, 7.31, 23.01], [0.09, 7.31, 25.02], [-4.52, 3.25, 25.0], [-2.2, 6.49, 24.99], [-2.22, 4.05, 25.02], [3.49, 7.28, 27.01], [-5.66, 6.54, 27.03], [-3.3, 9.77, 27.03], [-5.66, 4.09, 27.02], [-2.18, 4.05, 29.03], [-1.83, 6.46, 28.6], [0.24, 9.49, 28.79], [0.28, 7.2, 29.37], [-5.34, 3.97, 50.94], [-5.22, 6.22, 50.44], [-4.25, 12.79, 48.93], [-2.0, 11.14, 48.97], [-6.6, 7.15, 48.83], [-4.28, 10.36, 48.99], [-3.18, 7.08, 46.96], [-3.22, 9.53, 46.97], [-5.46, 6.22, 46.91], [-0.89, 10.3, 46.95], [-6.6, 9.52, 44.96], [-4.32, 7.9, 44.96], [-4.3, 10.35, 44.96], [-6.63, 7.09, 44.96], [-0.85, 10.34, 42.98], [-5.49, 6.27, 42.97], [-3.16, 9.53, 42.97], [-3.18, 7.09, 42.95], [-4.27, 12.77, 40.98], [-2.0, 11.15, 40.98], [-6.63, 7.1, 40.98], [-4.3, 10.34, 40.98], [-3.18, 7.09, 39.01], [-3.16, 9.53, 38.99], [-5.48, 6.27, 38.99], [-0.86, 10.34, 38.98], [-6.6, 9.52, 37.01], [-4.32, 7.9, 37.0], [-4.3, 10.35, 37.0], [-6.63, 7.09, 37.0], [-0.84, 10.33, 35.03], [-5.48, 6.25, 35.04], [-3.15, 9.53, 35.0], [-3.18, 7.08, 35.0], [-4.28, 12.72, 33.05], [-1.95, 11.16, 33.01], [-6.69, 7.12, 33.12], [-4.19, 10.3, 32.96], [-5.84, 6.41, 31.04], [-5.24, 4.14, 31.02], [-0.8, 0.72, 50.94], [-0.68, 2.96, 50.44], [0.29, 9.54, 48.93], [2.54, 7.89, 48.97], [-2.07, 3.89, 48.83], [0.26, 7.11, 48.99], [1.36, 3.83, 46.96], [1.32, 6.28, 46.97], [-0.92, 2.97, 46.91], [3.65, 7.05, 46.95], [-2.06, 6.27, 44.96], [0.21, 4.65, 44.96], [0.24, 7.1, 44.96], [-2.09, 3.84, 44.96], [3.68, 7.09, 42.98], [-0.95, 3.02, 42.97], [1.38, 6.27, 42.97], [1.35, 3.84, 42.95], [0.27, 9.52, 40.98], [2.54, 7.9, 40.98], [-2.09, 3.84, 40.98], [0.24, 7.09, 40.98], [1.36, 3.84, 39.01], [1.38, 6.27, 38.99], [-0.94, 3.02, 38.99], [3.68, 7.09, 38.98], [-2.06, 6.27, 37.01], [0.21, 4.65, 37.0], [0.24, 7.1, 37.0], [-2.09, 3.84, 37.0], [3.69, 7.03, 35.06], [-0.91, 2.97, 35.03], [1.36, 6.29, 35.03], [1.36, 3.84, 35.0], [-4.31, 3.07, 33.05], [2.55, 7.85, 33.05], [-2.0, 3.81, 33.01], [0.25, 7.14, 33.06], [-1.48, 2.84, 30.87], [3.62, 7.01, 31.04]], "largest_force_eV_per_A": 0.027}, "notes_on_the_results": {"warnings": ["Cu₃TaSe₄'s bare levels, and so the dipole, are those of its partly filled plane, and may be far from a real surface's. So may the line-up, where the crystals hardly bond.", "Alone, the slab of Cu₃TaSe₄ has rearranged, moving an atom of Cu by 3.9 Å. Its bare levels are that slab's, and the work is measured against it.", "The joined cell is the search's own, and wasn't started again from the lower bare film, so it may not be the lowest. A lower one would have a higher work, and could have another line-up and dipole.", "The comparison with measurements had each search's own bare slabs and joined cell, so it doesn't test a work that is found this way."]}, "run_times": ["structure search with the learned potential PET-MAD and D3 (176 atoms): 385 s on 16 vCPUs (AMD EPYC).", "r²SCAN+rVV10 potentials and edges of a bulk crystal in our DFT code, 2 runs (8 atoms): 5 to 7 s each on 16 vCPUs (AMD EPYC, Intel Xeon).", "HSE06 band edges of a bulk crystal in our DFT code, 2 runs (8 atoms): 12 to 28 s each on 16 vCPUs (AMD EPYC, Intel Xeon).", "r²SCAN+rVV10 relaxation of a slab in our DFT code, 3 runs (80 to 176 atoms): 71 to 605 s each on 16 vCPUs (AMD EPYC).", "r²SCAN+rVV10 single point of a slab in our DFT code, 3 runs (80 to 176 atoms): 62 to 662 s each on 16 vCPUs (AMD EPYC).", "r²SCAN+rVV10 relaxation of the film that starts from the table's slab in our DFT code (80 atoms): 53 s on 16 vCPUs (Intel Xeon).", "r²SCAN+rVV10 single point of the film that starts from the table's slab in our DFT code (80 atoms): 88 s on 16 vCPUs (Intel Xeon).", "HSE06 band edges of ZnGeAs₂, at listed points and over the zone, in our DFT code (8 atoms): 15 s on 16 vCPUs (Intel Xeon).", "HSE06 band edges of Cu₃TaSe₄, at listed points and over the zone, in our DFT code (8 atoms): 18 s on 16 vCPUs (AMD EPYC)."]}